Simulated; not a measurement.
{"material": "P6₃/mmc LaSeF(10-10) on Pnma CaH₂(001)", "family": "junctions of semiconductors and insulators", "design": {"substrate": "CaH2", "film": "LaSeF", "fit": 1}, "method": "One abrupt interface between two stoichiometric slabs in vacuum, at 0 K, with the film strained to the substrate. Indices are on the axes of each space group's standard setting. Each crystal was relaxed beforehand in r²SCAN+rVV10 in VASP. The learned potential PET-MAD ranked its faces and endings, and with D3 chose the arrangement, and but for magnetic metals and some other magnets set the film's thinning and inner displacements and each slab's far face, which DFT holds as they are. r²SCAN+rVV10 in our DFT code (PAW, 480 eV, dipole correction) relaxed up to 6 Å on each side of the interface, and the same atoms of each slab alone, for up to three pairs of endings. The values are those of the pair with the highest work of separation less the cost of its two cuts, which is the potential's less what the bare slabs gain in DFT. Band edges are those of the unstrained bulk crystals in HSE06, plus any spin–orbit shift from r²SCAN in VASP, lined up by the atoms' potentials in each slab's middle, and followed to the interface along any field there.", "check_against_measurements": {"summary": "The valence offsets were compared with published measurements on 103 pairs, whatever face was measured, and the conduction offsets on 40, many of them derived from measured gaps. They were 0.91 and 0.93 eV off (root mean square). Half of the valence offsets were within 0.38 eV, but 19 missed by over 1 eV, and the worst by 3.9 eV. Sorted afterwards, those with a face that is said to be made neutral by a partly filled plane, or with a warning of a field, did no better than predicting no change, and those with a gap of over 6 eV were about 1.2 eV off. The work and the dipole are unchecked. About a fifth of the library was added after this comparison: most of its magnets, ordered alloys and semimetals, every crystal of over 24 atoms, and those with Pr, Nd or a noble gas.", "properties": {"valence offset": {"bar": "missed, with a mean error in a change of 0.92 eV, against a bar of 0.35 and 1.76 for predicting no change", "least_change_taken_as_resolved": "0.95 eV"}, "conduction offset": {"bar": "missed, with a mean error in a change of 0.70 eV, against a bar of 0.35 and 1.42 for predicting no change", "least_change_taken_as_resolved": "0.95 eV"}}}, "warnings": ["Nothing tests how far the two crystals would react in time, or whether this interface could be grown. Other faces, endings or oxygen contents can give very different values."], "caution": "Some of these results are doubtful; see the notes after them.", "substrate": {"formula": "CaH2", "space_group": "Pnma", "lattice_lengths_A": [5.885, 3.543, 6.763], "face": "(001)", "cells_in_the_ending": 1, "outer_planes_before_relaxing": "H, CaH at 0.6 Å, CaH at 1.8 Å, H at 2.4 Å", "on_the_relaxed_bare_face": "each element's outermost atom lies at a depth of 0.0 Å for H and 0.5 Å for Ca", "hse06_gap_eV": 4.13, "r2scan_rvv10_gap_without_spin_orbit_coupling_eV": 3.54, "spin_orbit_coupling_included": false, "bare_ionisation_energy_eV": 5.18, "bare_electron_affinity_eV": 1.05}, "film": {"formula": "LaSeF", "space_group": "P6_3/mmc", "lattice_lengths_A": [4.205, 4.205, 8.193], "face": "(10-10)", "cells_in_the_ending": 1, "outer_planes_before_relaxing": "F, La at 1.2 Å, Se₂ at 2.4 Å", "on_the_relaxed_bare_face": "each element's outermost atom lies at a depth of 0.0 Å for F, 1.2 Å for La and 2.4 Å for Se", "note": "The lattice lengths are the unstrained crystal's, and the bare levels the strained film's.", "hse06_gap_eV": 2.45, "r2scan_rvv10_gap_without_spin_orbit_coupling_eV": 2.08, "spin_orbit_coupling_included": true, "bare_ionisation_energy_eV": 5.59, "bare_electron_affinity_eV": 3.14}, "fit": "3 cells of LaSeF(10-10) on 5 of CaH₂(001), with [1-213] along [120], in 104.2 Å² and 270 atoms; the film is strained by +4.9% and −3.8% in the plane and +0.7% along its normal", "values": {"valence_offset_eV": -0.04, "conduction_offset_eV": -1.73, "work_of_separation_J_per_m2": 0.52, "shortest_distance_across_A": 2.22, "interface_dipole_eV": 0.36, "alignment": "between types I and II, as the two valence edges are nearly level"}, "standard_errors": {}, "definitions": {"valence_offset_eV": "The film's valence edge less the substrate's.", "conduction_offset_eV": "The film's conduction edge less the substrate's.", "work_of_separation_J_per_m2": "The energy to part the interface into two relaxed slabs, with the film still strained.", "shortest_distance_across_A": "The shortest distance between an atom of the substrate and one of the film.", "interface_dipole_eV": "How far joining raises the film's levels against the substrate's, from where a common vacuum level puts them."}, "search": ["the learned potential PET-MAD, with D3's dispersion, relaxed 32 placings, and has a work of separation of 0.59 J/m² for this one", "CaH₂ ends, before relaxing and in one cell of its face, in H, CaH at 0.6 Å, CaH at 1.8 Å, H at 2.4 Å", "LaSeF ends, before relaxing and in one cell of its face, in F, La at 1.2 Å, Se₂ at 2.4 Å"], "other_endings": [], "bonding": "shortest distance across 2.22 Å (F–H, the film's atom first); contacts within 1.17 times their covalent radii and 0.7 Å of both atoms' shortest: La–H 4.8 per nm² at 2.28–2.69 Å, F–Ca 5.8 per nm² at 2.29–2.65 Å", "structure": {"cell_A": [[-7.086, 5.885, 0.0], [-10.628, -5.885, 0.0], [0.0, 0.0, 53.76]], "symbols": "H Ca H H Ca H H Ca H H Ca H H Ca H H Ca H H Ca H H Ca H H Ca H H Ca H H Ca H H Ca H H Ca H H Ca H H Ca H H Ca H H Ca H H Ca H H Ca H H Ca H H Ca H H Ca H H Ca H H Ca H H Ca H H Ca H H Ca H H Ca H H Ca H H Ca H H Ca H H Ca H H Ca H H Ca H H Ca H H Ca H H Ca H H Ca H H Ca H H Ca H H Ca H H Ca H H Ca H H Ca H H Ca H H Ca H H Ca H H Ca H H Ca H H Ca H H Ca H H Ca H H Ca H H Ca H H Ca H H Ca H H Ca H H Ca H H Ca H H Ca H F La Se Se La F La F Se Se La F La F Se Se La F La F Se Se La F La F Se Se La F F La Se Se La F La F Se Se La F La F Se Se La F La F Se Se La F La F Se Se La F F La Se Se La F La F Se Se La F La F Se Se La F La F Se Se La F La F Se Se La F", "substrate_atoms": 180, "positions_from_the_learned_potential_A": [[-11.52, 3.16, 7.29], [-6.2, -1.48, 7.78], [-13.29, 0.76, 7.75], [-4.43, -0.79, 8.91], [-11.52, 1.44, 9.02], [-6.2, -2.81, 9.62], [-13.28, 0.14, 10.53], [-4.43, -1.53, 10.98], [-11.51, 2.08, 11.22], [-6.2, -2.1, 12.18], [-13.29, 1.53, 12.45], [-4.43, -0.16, 12.88], [-11.51, 2.78, 13.88], [-6.2, -1.41, 14.31], [-13.29, 0.85, 14.59], [-4.43, -0.85, 15.56], [-11.51, 1.41, 15.83], [-6.2, -2.78, 16.26], [-13.29, 0.16, 17.27], [-4.43, -1.53, 17.7], [-11.51, 2.1, 17.97], [-6.2, -2.1, 18.94], [-13.29, 1.53, 19.21], [-4.43, -0.16, 19.64], [-11.51, 2.78, 20.65], [-6.2, -1.41, 21.08], [-13.28, 0.81, 21.3], [-4.44, -0.82, 22.22], [-11.47, 1.36, 22.52], [-6.11, -3.04, 22.93], [-13.27, 0.08, 23.86], [-4.41, -1.53, 24.3], [-11.36, 2.18, 24.57], [-6.32, -1.91, 25.14], [-13.34, 1.82, 25.34], [-4.61, -0.2, 25.98], [-7.97, 3.16, 7.29], [-9.74, 4.4, 7.78], [-9.75, 0.76, 7.75], [-7.97, 5.1, 8.91], [-7.97, 1.44, 9.02], [-9.75, 3.07, 9.62], [-9.74, 0.14, 10.53], [-7.97, 4.36, 10.98], [-7.97, 2.08, 11.22], [-9.74, 3.79, 12.18], [-9.74, 1.53, 12.45], [-0.89, -0.16, 12.88], [-7.97, 2.78, 13.88], [-2.66, -1.41, 14.31], [-9.74, 0.85, 14.59], [-7.97, 5.04, 15.56], [-7.97, 1.41, 15.83], [-9.74, 3.1, 16.26], [-9.74, 0.16, 17.27], [-7.97, 4.35, 17.7], [-7.97, 2.1, 17.97], [-9.74, 3.79, 18.94], [-9.74, 1.53, 19.21], [-0.89, -0.16, 19.64], [-7.97, 2.78, 20.65], [-2.66, -1.41, 21.08], [-9.7, 0.82, 21.32], [-7.94, 5.04, 22.31], [-7.98, 1.44, 22.59], [-9.74, 3.1, 22.91], [-9.88, 0.18, 24.1], [-7.9, 4.42, 24.5], [-8.06, 2.24, 24.74], [-9.75, 3.96, 25.75], [-9.85, 1.67, 26.12], [-0.73, 0.04, 26.15], [-4.43, 3.16, 7.29], [-6.2, 4.4, 7.78], [-6.2, 0.76, 7.75], [-15.06, -0.79, 8.91], [-4.43, 1.44, 9.02], [-6.2, 3.07, 9.62], [-6.2, 0.14, 10.53], [-15.06, -1.53, 10.98], [-4.43, 2.08, 11.22], [-6.2, 3.79, 12.18], [-6.2, 1.53, 12.45], [-15.06, -0.16, 12.88], [-4.43, 2.78, 13.88], [-6.2, 4.47, 14.31], [-6.2, 0.85, 14.59], [-15.06, -0.85, 15.56], [-4.43, 1.41, 15.83], [-6.2, 3.1, 16.26], [-6.2, 0.16, 17.27], [-15.06, -1.53, 17.7], [-4.43, 2.1, 17.97], [-6.2, 3.79, 18.94], [-6.2, 1.53, 19.21], [-15.06, -0.16, 19.64], [-4.43, 2.78, 20.65], [-6.2, 4.47, 21.08], [-6.22, 0.87, 21.31], [-15.06, -0.88, 22.29], [-4.43, 1.42, 22.53], [-6.18, 3.12, 23.11], [-6.21, 0.36, 23.74], [-14.96, -1.55, 24.46], [-4.32, 2.07, 24.61], [-5.89, 3.74, 26.01], [-6.2, 1.5, 25.67], [-7.72, -3.6, 26.92], [-11.52, -2.73, 7.29], [-13.28, -1.48, 7.78], [-2.66, 0.76, 7.75], [-11.51, -0.79, 8.91], [-11.52, -4.44, 9.02], [-13.29, -2.81, 9.62], [-2.66, 0.14, 10.53], [-11.51, -1.53, 10.98], [-11.51, -3.8, 11.22], [-13.29, -2.1, 12.18], [-2.66, 1.53, 12.45], [-11.51, -0.16, 12.88], [-11.51, -3.1, 13.88], [-13.29, -1.41, 14.31], [-2.66, 0.85, 14.59], [-11.51, -0.85, 15.56], [-11.51, -4.47, 15.83], [-13.29, -2.78, 16.26], [-2.66, 0.16, 17.27], [-11.51, -1.53, 17.7], [-11.51, -3.79, 17.97], [-13.29, -2.1, 18.94], [-2.66, 1.53, 19.21], [-11.51, -0.16, 19.64], [-11.51, -3.1, 20.65], [-13.29, -1.41, 21.08], [-2.64, 0.86, 21.33], [-11.51, -0.88, 22.32], [-11.52, -4.46, 22.59], [-13.27, -2.72, 23.05], [-2.62, 0.1, 23.87], [-11.59, -1.58, 24.54], [-11.53, -3.82, 24.74], [-13.37, -2.41, 26.08], [-2.62, 1.16, 25.91], [-11.84, 0.53, 26.49], [-7.97, -2.73, 7.29], [-9.74, -1.48, 7.78], [-9.75, -5.13, 7.75], [-7.97, -0.79, 8.91], [-15.06, 1.44, 9.02], [-9.75, -2.81, 9.62], [-16.83, 0.14, 10.53], [-7.97, -1.53, 10.98], [-7.97, -3.8, 11.22], [-9.74, -2.1, 12.18], [-9.74, -4.35, 12.45], [-7.97, -0.16, 12.88], [-7.97, -3.1, 13.88], [-9.74, -1.41, 14.31], [-9.74, -5.04, 14.59], [-7.97, -0.85, 15.56], [-15.06, 1.41, 15.83], [-9.74, -2.78, 16.26], [-16.83, 0.16, 17.27], [-7.97, -1.53, 17.7], [-7.97, -3.79, 17.97], [-9.74, -2.1, 18.94], [-9.74, -4.35, 19.21], [-7.97, -0.16, 19.64], [-7.97, -3.1, 20.65], [-9.74, -1.41, 21.08], [-9.78, -5.06, 21.32], [-8.0, -0.87, 22.36], [-15.09, 1.4, 22.48], [-9.85, -2.77, 22.96], [-16.7, 0.06, 24.03], [-8.25, -1.44, 24.61], [-8.17, -3.73, 24.5], [-9.94, -2.19, 25.82], [-9.59, -4.5, 26.05], [-8.01, 0.26, 26.28], [-10.96, -5.37, 46.47], [-10.37, -3.41, 45.23], [-15.97, -0.01, 44.08], [-2.39, 1.07, 44.08], [-14.5, -2.42, 42.93], [-10.36, -3.39, 42.85], [-9.77, -1.43, 41.63], [-13.9, -0.46, 41.66], [-8.29, -3.89, 40.43], [-12.43, -2.9, 40.43], [-4.45, 1.5, 39.23], [-10.95, -5.36, 39.2], [-10.36, -3.4, 37.96], [-14.49, -2.42, 37.99], [-15.96, 0.04, 36.76], [-2.38, 1.02, 36.76], [-14.49, -2.42, 35.56], [-10.36, -3.4, 35.53], [-9.77, -1.44, 34.29], [-13.9, -0.46, 34.33], [-8.34, -3.89, 33.09], [-12.45, -2.92, 33.05], [-4.46, 1.53, 31.87], [-10.99, -5.37, 31.82], [-10.52, -3.37, 30.61], [-14.63, -2.38, 30.58], [-7.53, -1.84, 29.49], [-12.03, -1.08, 29.35], [-14.76, -2.15, 28.16], [-14.63, -0.14, 26.37], [-8.59, 2.47, 46.47], [-8.0, 4.44, 45.23], [-6.52, 1.95, 44.08], [-10.66, 3.03, 44.08], [-5.05, -0.45, 42.93], [-8.0, 4.45, 42.85], [-10.95, -5.35, 41.63], [-4.46, 1.51, 41.66], [-5.92, 3.96, 40.43], [-2.99, -0.94, 40.43], [-5.63, -2.42, 39.23], [-8.59, 2.49, 39.2], [-7.99, 4.45, 37.96], [-5.04, -0.46, 37.99], [-6.52, 2.0, 36.76], [-10.65, 2.98, 36.76], [-5.04, -0.46, 35.56], [-8.0, 4.45, 35.53], [-10.95, -5.36, 34.29], [-4.45, 1.51, 34.33], [-5.93, 3.97, 33.07], [-2.96, -0.94, 33.07], [-5.59, -2.4, 31.94], [-8.53, 2.5, 31.86], [-8.03, 4.45, 30.54], [-4.94, -0.46, 30.67], [-16.1, 0.24, 29.27], [-2.35, 0.94, 29.21], [-4.97, -0.67, 28.29], [-4.5, 1.63, 27.2], [-9.78, -1.45, 46.47], [-9.19, 0.52, 45.23], [-7.71, -1.97, 44.08], [-11.84, -0.89, 44.08], [-13.32, 1.51, 42.93], [-9.18, 0.53, 42.85], [-8.59, 2.49, 41.63], [-5.64, -2.42, 41.66], [-7.1, 0.03, 40.43], [-11.25, 1.02, 40.43], [-13.9, -0.46, 39.23], [-9.77, -1.43, 39.2], [-9.18, 0.53, 37.96], [-13.31, 1.51, 37.99], [-7.7, -1.92, 36.76], [-11.83, -0.94, 36.76], [-13.31, 1.5, 35.56], [-9.18, 0.53, 35.53], [-8.58, 2.49, 34.29], [-5.64, -2.42, 34.33], [-7.1, 0.05, 33.08], [-11.21, 1.0, 33.1], [-13.95, -0.49, 31.93], [-9.8, -1.44, 31.8], [-9.02, 0.51, 30.64], [-13.32, 1.49, 30.79], [-6.62, 2.04, 29.29], [-10.53, 2.82, 29.41], [-13.3, 1.47, 28.45], [-5.21, -2.76, 27.04]], "relaxed_positions_A": [[-11.52, 3.16, 7.29], [-6.2, -1.48, 7.78], [-13.29, 0.76, 7.75], [-4.43, -0.79, 8.91], [-11.52, 1.44, 9.02], [-6.2, -2.81, 9.62], [-13.28, 0.14, 10.53], [-4.43, -1.53, 10.98], [-11.51, 2.08, 11.22], [-6.2, -2.1, 12.18], [-13.29, 1.53, 12.45], [-4.43, -0.16, 12.88], [-11.51, 2.78, 13.88], [-6.2, -1.41, 14.31], [-13.29, 0.85, 14.59], [-4.43, -0.85, 15.56], [-11.51, 1.41, 15.83], [-6.2, -2.78, 16.26], [-13.29, 0.16, 17.27], [-4.43, -1.53, 17.7], [-11.51, 2.1, 17.97], [-6.2, -2.1, 18.94], [-13.29, 1.53, 19.21], [-4.43, -0.16, 19.64], [-11.51, 2.78, 20.65], [-6.2, -1.41, 21.08], [-13.28, 0.82, 21.31], [-4.44, -0.82, 22.24], [-11.47, 1.35, 22.52], [-6.12, -3.02, 22.99], [-13.27, 0.08, 23.91], [-4.39, -1.53, 24.31], [-11.35, 2.19, 24.58], [-6.3, -1.87, 25.19], [-13.32, 1.84, 25.33], [-4.62, -0.23, 26.0], [-7.97, 3.16, 7.29], [-9.74, 4.4, 7.78], [-9.75, 0.76, 7.75], [-7.97, 5.1, 8.91], [-7.97, 1.44, 9.02], [-9.75, 3.07, 9.62], [-9.74, 0.14, 10.53], [-7.97, 4.36, 10.98], [-7.97, 2.08, 11.22], [-9.74, 3.79, 12.18], [-9.74, 1.53, 12.45], [-0.89, -0.16, 12.88], [-7.97, 2.78, 13.88], [-2.66, -1.41, 14.31], [-9.74, 0.85, 14.59], [-7.97, 5.04, 15.56], [-7.97, 1.41, 15.83], [-9.74, 3.1, 16.26], [-9.74, 0.16, 17.27], [-7.97, 4.35, 17.7], [-7.97, 2.1, 17.97], [-9.74, 3.79, 18.94], [-9.74, 1.53, 19.21], [-0.89, -0.16, 19.64], [-7.97, 2.78, 20.65], [-2.66, -1.41, 21.08], [-9.7, 0.83, 21.33], [-7.93, 5.03, 22.35], [-7.97, 1.44, 22.59], [-9.73, 3.11, 22.94], [-9.89, 0.18, 24.16], [-7.9, 4.43, 24.54], [-8.07, 2.24, 24.77], [-9.74, 3.97, 25.81], [-9.85, 1.67, 26.11], [-0.72, 0.03, 26.22], [-4.43, 3.16, 7.29], [-6.2, 4.4, 7.78], [-6.2, 0.76, 7.75], [-15.06, -0.79, 8.91], [-4.43, 1.44, 9.02], [-6.2, 3.07, 9.62], [-6.2, 0.14, 10.53], [-15.06, -1.53, 10.98], [-4.43, 2.08, 11.22], [-6.2, 3.79, 12.18], [-6.2, 1.53, 12.45], [-15.06, -0.16, 12.88], [-4.43, 2.78, 13.88], [-6.2, 4.47, 14.31], [-6.2, 0.85, 14.59], [-15.06, -0.85, 15.56], [-4.43, 1.41, 15.83], [-6.2, 3.1, 16.26], [-6.2, 0.16, 17.27], [-15.06, -1.53, 17.7], [-4.43, 2.1, 17.97], [-6.2, 3.79, 18.94], [-6.2, 1.53, 19.21], [-15.06, -0.16, 19.64], [-4.43, 2.78, 20.65], [-6.2, 4.47, 21.08], [-6.22, 0.87, 21.31], [-15.06, -0.88, 22.32], [-4.43, 1.42, 22.53], [-6.18, 3.1, 23.18], [-6.21, 0.34, 23.76], [-14.95, -1.55, 24.48], [-4.29, 2.06, 24.63], [-5.85, 3.73, 26.08], [-6.18, 1.51, 25.65], [-7.71, -3.58, 26.93], [-11.52, -2.73, 7.29], [-13.28, -1.48, 7.78], [-2.66, 0.76, 7.75], [-11.51, -0.79, 8.91], [-11.52, -4.44, 9.02], [-13.29, -2.81, 9.62], [-2.66, 0.14, 10.53], [-11.51, -1.53, 10.98], [-11.51, -3.8, 11.22], [-13.29, -2.1, 12.18], [-2.66, 1.53, 12.45], [-11.51, -0.16, 12.88], [-11.51, -3.1, 13.88], [-13.29, -1.41, 14.31], [-2.66, 0.85, 14.59], [-11.51, -0.85, 15.56], [-11.51, -4.47, 15.83], [-13.29, -2.78, 16.26], [-2.66, 0.16, 17.27], [-11.51, -1.53, 17.7], [-11.51, -3.79, 17.97], [-13.29, -2.1, 18.94], [-2.66, 1.53, 19.21], [-11.51, -0.16, 19.64], [-11.51, -3.1, 20.65], [-13.29, -1.41, 21.08], [-2.64, 0.86, 21.34], [-11.51, -0.88, 22.35], [-11.52, -4.46, 22.6], [-13.26, -2.73, 23.07], [-2.61, 0.09, 23.9], [-11.58, -1.59, 24.58], [-11.52, -3.83, 24.78], [-13.36, -2.44, 26.12], [-2.62, 1.14, 25.94], [-11.85, 0.56, 26.54], [-7.97, -2.73, 7.29], [-9.74, -1.48, 7.78], [-9.75, -5.13, 7.75], [-7.97, -0.79, 8.91], [-15.06, 1.44, 9.02], [-9.75, -2.81, 9.62], [-16.83, 0.14, 10.53], [-7.97, -1.53, 10.98], [-7.97, -3.8, 11.22], [-9.74, -2.1, 12.18], [-9.74, -4.35, 12.45], [-7.97, -0.16, 12.88], [-7.97, -3.1, 13.88], [-9.74, -1.41, 14.31], [-9.74, -5.04, 14.59], [-7.97, -0.85, 15.56], [-15.06, 1.41, 15.83], [-9.74, -2.78, 16.26], [-16.83, 0.16, 17.27], [-7.97, -1.53, 17.7], [-7.97, -3.79, 17.97], [-9.74, -2.1, 18.94], [-9.74, -4.35, 19.21], [-7.97, -0.16, 19.64], [-7.97, -3.1, 20.65], [-9.74, -1.41, 21.08], [-9.78, -5.05, 21.33], [-8.0, -0.88, 22.38], [-15.09, 1.39, 22.49], [-9.85, -2.76, 22.99], [-16.68, 0.05, 24.1], [-8.24, -1.44, 24.62], [-8.18, -3.75, 24.53], [-9.92, -2.21, 25.88], [-9.58, -4.5, 26.09], [-7.97, 0.25, 26.32], [-10.98, -5.38, 46.47], [-10.39, -3.41, 45.22], [-16.0, -0.02, 44.08], [-2.42, 1.06, 44.08], [-14.52, -2.42, 42.93], [-10.39, -3.4, 42.85], [-9.8, -1.44, 41.62], [-13.93, -0.46, 41.66], [-8.31, -3.9, 40.42], [-12.46, -2.91, 40.42], [-4.48, 1.5, 39.23], [-10.98, -5.36, 39.2], [-10.38, -3.41, 37.96], [-14.52, -2.42, 37.99], [-15.99, 0.03, 36.76], [-2.41, 1.01, 36.76], [-14.52, -2.43, 35.56], [-10.39, -3.4, 35.53], [-9.79, -1.44, 34.29], [-13.93, -0.46, 34.32], [-8.36, -3.9, 33.1], [-12.48, -2.93, 33.07], [-4.48, 1.52, 31.84], [-11.01, -5.37, 31.84], [-10.49, -3.38, 30.63], [-14.63, -2.39, 30.6], [-7.61, -1.88, 29.5], [-12.0, -1.09, 29.4], [-14.76, -2.17, 28.15], [-14.61, -0.17, 26.48], [-8.62, 2.47, 46.47], [-8.03, 4.43, 45.22], [-6.55, 1.95, 44.08], [-10.68, 3.02, 44.08], [-5.08, -0.46, 42.93], [-8.03, 4.45, 42.85], [-10.98, -5.36, 41.62], [-4.48, 1.5, 41.66], [-5.95, 3.95, 40.42], [-3.01, -0.95, 40.42], [-5.66, -2.43, 39.23], [-8.62, 2.48, 39.2], [-8.02, 4.44, 37.96], [-5.07, -0.46, 37.99], [-6.54, 1.99, 36.76], [-10.68, 2.97, 36.76], [-5.07, -0.46, 35.56], [-8.03, 4.44, 35.53], [-10.97, -5.37, 34.29], [-4.48, 1.5, 34.32], [-5.96, 3.96, 33.08], [-2.99, -0.94, 33.09], [-5.63, -2.42, 31.93], [-8.57, 2.49, 31.88], [-8.06, 4.44, 30.57], [-5.0, -0.48, 30.68], [-16.12, 0.2, 29.33], [-2.4, 0.95, 29.28], [-5.04, -0.66, 28.27], [-4.52, 1.62, 27.22], [-9.8, -1.46, 46.47], [-9.21, 0.51, 45.22], [-7.73, -1.98, 44.08], [-11.86, -0.9, 44.08], [-13.34, 1.5, 42.93], [-9.21, 0.52, 42.85], [-8.61, 2.48, 41.62], [-5.66, -2.43, 41.66], [-7.13, 0.02, 40.42], [-11.28, 1.01, 40.42], [-13.93, -0.46, 39.23], [-9.8, -1.44, 39.2], [-9.2, 0.52, 37.96], [-13.34, 1.5, 37.99], [-7.72, -1.93, 36.76], [-11.86, -0.95, 36.76], [-13.34, 1.5, 35.56], [-9.21, 0.52, 35.53], [-8.61, 2.48, 34.29], [-5.66, -2.42, 34.32], [-7.13, 0.03, 33.1], [-11.24, 1.0, 33.11], [-13.97, -0.5, 31.91], [-9.82, -1.44, 31.83], [-9.08, 0.5, 30.65], [-13.34, 1.47, 30.79], [-6.64, 2.02, 29.34], [-10.57, 2.84, 29.46], [-13.31, 1.45, 28.44], [-5.21, -2.76, 27.08]], "largest_force_eV_per_A": 0.044}, "notes_on_the_results": {"warnings": ["In the slab of LaSeF, the elements' potentials have shifted from the bulk's by amounts that differ by 0.33 eV, and their mean places its edges.", "The joined cell has rearranged, moving an atom of H in CaH₂ by 2.5 Å, and another search could end elsewhere."]}, "run_times": ["structure search with the learned potential PET-MAD and D3 (270 atoms): 469 s on 16 vCPUs (Intel Xeon).", "r²SCAN+rVV10 potentials and edges of a bulk crystal in our DFT code, 2 runs (6 to 12 atoms): 4 to 6 s each on 16 vCPUs (AMD EPYC).", "HSE06 band edges of a bulk crystal in our DFT code, 2 runs (6 to 12 atoms): 5 to 10 s each on 16 vCPUs (AMD EPYC).", "r²SCAN+rVV10 relaxation of a slab in our DFT code, 3 runs (90 to 270 atoms): 103 to 1,575 s each on 16 vCPUs (Intel Xeon).", "r²SCAN+rVV10 single point of a slab in our DFT code, 3 runs (90 to 270 atoms): 113 to 604 s each on 16 vCPUs (Intel Xeon)."]}